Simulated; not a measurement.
{"property": "local vibrational modes of a defect", "host": "hexagonal La₂O₃", "formula": "La2O3", "defect": "Al on a site of La paired with F on a site of O", "symbol": "Al_La–F_O", "charge": "+1", "space_group_of_the_host": "P-3m1", "series": ["Local modes of Al on a site of La paired with another defect, in hexagonal La₂O₃", "Local modes of Al_La–F_O in hexagonal La₂O₃, by charge", "Local modes of Al_La–F_O(+1) across hosts"], "method": "Every value is calculated by DFT, and not measured, in the plane-wave PAW program VASP 6.6.1, and is in the meta-GGA r²SCAN unless it's under another method's name. The cell has 120 sites, on the lattice of r²SCAN in our DFT code, with one mean-value k-point, a cutoff of 500 eV and the PAW files Al, F_GW_new, La_GW and O_GW_new. Its charge has a uniform background, and its forces no correction for that. Each run began with a rough one in PBEsol, from neutral atoms, whose mismatch in charge can set off a BRMIX warning there. The form and spin that it starts from were the lowest at this charge in HSE06, in a search of many sites, shapes and spins in our DFT code, on an earlier build, in which this charge is stable for some Fermi levels. That leaves out states whose carrier spreads into the host's bands. Such a search misses a lower form in about 4% of cases. r²SCAN relaxed that start, and moved each light atom (Al#1 and F#2) by ±0.02 Å along three axes. The other force constants began as the perfect supercell's in r²SCAN, with guessed springs for new bonds. Those that a local mode needs were then calculated, by further moves along it, until at least 95% of it lay along calculated moves. That analysis is by our own code. To compare methods, r²SCAN, the screened hybrid HSE06 and the GGAs PBEsol and RPBE were each set to relax the defect in a cell of 70 sites with one k-point, and to move it there along the highest of those modes, up to three (only the highest of a degenerate set), allowing for a small change in their shape. All keep that one lattice. Each method's own would change its values. There is no dispersion term, spin–orbit coupling, temperature or zero-point expansion of the lattice.", "lab_check": "For modes of heavier atoms, r²SCAN passed a check against 45 measured lines in semiconductors, with none in an oxide. It found no mode for one. Its harmonic values of the rest were 2.0% off on average and 9% at worst, and its changes between defects in one host were 8% off, with the right sign in 269 of the 270 that were over 3%. HSE06 was about 2% off, and PBEsol and RPBE 3 to 4% too low. Over both H and heavier atoms, 45 isotope shifts were 4.6% off. Most of the measured lines were read in abstracts, reviews and tables, and no mode in a gap of the host's bands was among them.", "known_error": "Most defects' modes in such crystals differ by under 3% between this cell and a smaller one. But among those for which the smaller was given up, as here, they differed by up to 15%, and no cell larger than this one was tried. Harder PAW files at 950 eV changed 115 defects' modes by 0.5% on average and 7% at most. Moving every atom changed three defects' by at most 0.2%. A mode near a band's edge can count as local in one cell and not in another, and one can be missed if it's weakly localised, above all in a gap, or if it lies mostly on a displaced neighbour. Under 1,000 cm⁻¹ HSE06's values, which come from its forces, are now and then rough. ", "definitions": "A local mode here lies outside the perfect crystal's phonon bands (over 1% above their top, or in a gap and 2.5% clear of them), and has at least 30% of its kinetic energy on the light atoms and their neighbours. The defect's other atoms may have modes of their own, which are given apart, and only where they were calculated and lie over 2% above the bands. The point group is that of the atoms within about 3 Å of the defect, to 0.05 Å. Modes that it makes degenerate are given as one, at their mean, since the cell's shape and its k-points can split them, and can lower the point group too. Wavenumbers are harmonic unless they're called anharmonic, and are for each element's commonest isotope. Whether a mode shows in infrared absorption or Raman scattering isn't calculated. A light atom's force constants and own wavenumbers are with every other atom held, along its three principal axes, and aren't lines of a spectrum. Its quartiles are those of the wavenumbers among which its kinetic energy along that axis is shared once all atoms move. Inside the host's bands these are rough, since they rest mostly on the perfect crystal's force constants, and are no sharp lines. A small v is a vacancy.", "notes": ["A smaller cell, of 70 sites, was tried first and given up. A light atom's bond came out 1.1% off the search's."], "structure_in_r²SCAN": {"shape": "One Al lies 0.83 Å from a 7-fold site of La, with 4 O at 1.80 to 1.81 Å. One F lies on a 6-fold site of O, with 5 La at 2.56 to 2.86 Å and 6 O at 2.95 to 3.20 Å. Those two atoms are 3.48 Å apart.", "point_group": "Cs", "atoms_Å": {"Al#1": "0.000 0.000 0.000", "F#2": "0.000 2.494 2.421", "O#3": "-1.530 0.908 0.259", "O#4": "1.530 0.908 0.259", "O#5": "0.000 -1.783 0.240", "O#6": "0.000 -0.003 -1.812", "La#7": "0.000 4.604 3.869", "La#8": "-1.967 3.341 0.795", "La#9": "1.967 3.341 0.795", "La#10": "2.022 1.032 3.828", "La#11": "-2.022 1.031 3.828", "O#12": "-1.937 3.342 4.472", "O#13": "1.937 3.342 4.472", "O#14": "0.000 4.498 0.173", "O#15": "0.000 0.011 4.433"}, "largest_force_left_eV/Å": 0.003}, "electrons_in_r²SCAN": {"net_spin_μB": 0, "least_gap_within_one_spin_at_the_k_point_eV": 4.2, "energies_of_other_net_spins_above_it_unrelaxed_with_70_sites_and_one_k_point_eV": {"2 μB": 4.28}}, "top_of_the_host's_phonon_bands_in_r²SCAN": "552 cm⁻¹, from the force constants of a perfect cell of 120 sites. Those lack the long-range field of the longest longitudinal optical waves, which may lie higher, or in a gap. Without that field a gap among the optical bands can also close, and a mode in it then isn't listed.", "local_modes": [{"r²SCAN_wavenumber_cm⁻¹": 672, "degeneracy": 1, "lies": "22% above the host's phonon bands", "motion": "It mainly stretches O#5–Al#1.", "shares_of_its_kinetic_energy": {"Al#1": 0.43, "O#5": 0.32, "O#4": 0.1, "O#3": 0.08}, "moves_for_a_longest_of_1": {"Al#1": "0.03 0.90 0.03", "O#3": "0.40 -0.31 -0.10", "O#4": "-0.45 -0.34 -0.11", "O#5": "0.00 -0.98 0.18", "O#6": "0.00 -0.07 -0.02", "O#14": "-0.01 0.09 -0.02", "O#15": "0.00 -0.06 0.00"}, "changes_of_bonds_with_those_moves": {"Al#1–O#4": -1.05, "Al#1–O#3": -0.94, "Al#1–O#5": 1.88}, "direction_of_Al#1's_move": "88° from the c axis", "isotopes_in_r²SCAN": [{"change": "¹⁸O in place of ¹⁶O at O#5", "wavenumber_cm⁻¹": 666, "shift_cm⁻¹": -6.6}], "by_method_with_70_sites_and_one_k_point_cm⁻¹": {"r²SCAN": 675, "HSE06": 676, "PBEsol": 652, "RPBE": 651}, "methods'_range_as_%_of_their_mean": 3.6}, {"r²SCAN_wavenumber_cm⁻¹": 670, "degeneracy": 1, "lies": "21% above the host's phonon bands", "shares_of_its_kinetic_energy": {"Al#1": 0.43, "O#3": 0.26, "O#4": 0.24}, "moves_for_a_longest_of_1": {"Al#1": "0.99 -0.03 0.00", "F#2": "-0.05 0.00 0.00", "O#3": "-0.86 0.47 0.18", "O#4": "-0.83 -0.45 -0.18", "O#5": "-0.08 0.04 -0.01", "O#6": "-0.08 0.00 0.00", "O#14": "-0.17 0.00 0.00", "O#15": "-0.08 0.00 0.00"}, "changes_of_bonds_with_those_moves": {"Al#1–O#4": -1.79, "Al#1–O#3": 1.86}, "direction_of_Al#1's_move": "90° from the c axis", "by_method_with_70_sites_and_one_k_point_cm⁻¹": {"r²SCAN": 672, "HSE06": 671, "PBEsol": 648, "RPBE": 655}, "methods'_range_as_%_of_their_mean": 3.8}, {"r²SCAN_wavenumber_cm⁻¹": 657, "degeneracy": 1, "lies": "19% above the host's phonon bands", "motion": "It's mostly a motion of other atoms, with under a tenth of its kinetic energy on Al#1 and F#2.", "shares_of_its_kinetic_energy": {"O#6": 0.41, "O#5": 0.18, "O#4": 0.17, "O#3": 0.17, "Al#1": 0.05}, "moves_for_a_longest_of_1": {"Al#1": "0.00 0.01 0.26", "O#3": "-0.55 0.33 0.13", "O#4": "0.55 0.33 0.13", "O#5": "0.00 -0.65 0.13", "O#6": "0.00 0.00 -1.00"}, "changes_of_bonds_with_those_moves": {"Al#1–O#4": 0.61, "Al#1–O#3": 0.61, "Al#1–O#5": 0.63, "Al#1–O#6": 1.26}, "isotopes_in_r²SCAN": [{"change": "¹⁸O in place of ¹⁶O at O#6", "wavenumber_cm⁻¹": 644, "shift_cm⁻¹": -12.5}], "by_method_with_70_sites_and_one_k_point_cm⁻¹": {"r²SCAN": 663, "HSE06": 664, "PBEsol": 635, "RPBE": 641}, "methods'_range_as_%_of_their_mean": 4.4}, {"r²SCAN_wavenumber_cm⁻¹": 610, "degeneracy": 1, "lies": "11% above the host's phonon bands", "motion": "It mainly stretches O#6–Al#1.", "shares_of_its_kinetic_energy": {"Al#1": 0.31, "O#6": 0.19, "O#5": 0.13, "O#3": 0.1, "O#4": 0.1}, "moves_for_a_longest_of_1": {"Al#1": "-0.01 -0.04 0.97", "O#3": "0.58 -0.34 -0.30", "O#4": "-0.58 -0.34 -0.30", "O#5": "0.00 0.76 -0.31", "O#6": "0.00 -0.02 -1.00", "O#12": "0.00 0.03 0.06", "O#13": "0.00 0.03 0.06", "O#14": "0.00 0.03 -0.07"}, "changes_of_bonds_with_those_moves": {"Al#1–O#4": -0.82, "Al#1–O#3": -0.84, "Al#1–O#5": -0.96, "Al#1–O#6": 1.97, "F#2–O#4": 0.11, "F#2–O#3": 0.11}, "direction_of_Al#1's_move": "2° from the c axis"}], "light_atoms_in_r²SCAN": [{"atom": "Al#1", "neighbours_Å": {"O#4": 1.798, "O#3": 1.798, "O#5": 1.799, "O#6": 1.812}, "principal_axes": [{"axis": "0.01 -1.00 -0.06", "force_constant_eV/Å²": 25.3, "own_wavenumber_cm⁻¹": 505, "quartiles_cm⁻¹": [270, 420, 670]}, {"axis": "-1.00 -0.01 0.00", "force_constant_eV/Å²": 25.0, "own_wavenumber_cm⁻¹": 502, "quartiles_cm⁻¹": [270, 420, 670]}, {"axis": "0.00 -0.06 1.00", "force_constant_eV/Å²": 20.4, "own_wavenumber_cm⁻¹": 454, "quartiles_cm⁻¹": [290, 420, 610]}]}, {"atom": "F#2", "neighbours_Å": {"La#7": 2.559, "La#9": 2.689, "La#8": 2.689, "La#10": 2.864, "La#11": 2.865, "O#13": 2.946, "O#12": 2.946, "O#14": 3.012, "O#4": 3.087, "O#3": 3.087, "O#15": 3.196}, "principal_axes": [{"axis": "0.00 0.61 0.79", "force_constant_eV/Å²": 4.84, "own_wavenumber_cm⁻¹": 263, "quartiles_cm⁻¹": [240, 250, 260]}, {"axis": "-0.04 0.79 -0.61", "force_constant_eV/Å²": 2.77, "own_wavenumber_cm⁻¹": 199, "quartiles_cm⁻¹": [160, 180, 200]}, {"axis": "1.00 0.03 -0.03", "force_constant_eV/Å²": 2.68, "own_wavenumber_cm⁻¹": 196, "quartiles_cm⁻¹": [160, 170, 190]}]}], "bonds_by_method_with_70_sites_and_one_k_point_Å": {"mean from Al#1 to O#4, O#3, O#5 and O#6": {"r²SCAN": 1.801, "HSE06": 1.8, "PBEsol": 1.812, "RPBE": 1.814}, "F#2–La#7": {"r²SCAN": 2.586, "HSE06": 2.582, "PBEsol": 2.577, "RPBE": 2.601}}, "host_crystal": {"primitive_cell_Å": ["3.9352 0.0000 0.0000", "-1.9676 3.4080 0.0000", "0.0000 0.0000 6.1270"], "supercell_matrices": {"120 sites": [[2, 4, 0], [2, -2, 0], [-1, -2, -2]], "70 sites": [[2, -1, 0], [-1, -3, -1], [1, 3, -1]]}}, "run_times": ["r²SCAN relaxation, force constants and local modes, in VASP, in the small cell (70 atoms): 15,796 s on 16 vCPUs (AMD EPYC).", "r²SCAN relaxation, force constants and local modes, in VASP, in the main cell (120 atoms): 9,409 s on 32 vCPUs (Intel Xeon).", "r²SCAN relaxation and displacements, in VASP, in the small cell (70 atoms): 4,549 s on 16 vCPUs (AMD EPYC).", "HSE06 relaxation and displacements, in VASP, in the small cell (70 atoms): 8,182 s on 32 vCPUs (AMD EPYC).", "PBEsol relaxation and displacements, in VASP, in the small cell (70 atoms): 2,257 s on 16 vCPUs (AMD EPYC).", "RPBE relaxation and displacements, in VASP, in the small cell (70 atoms): 1,723 s on 16 vCPUs (Intel Xeon).", "r²SCAN single point at another spin, in VASP, in the small cell (70 atoms): 570 s on 16 vCPUs (AMD EPYC)."]}